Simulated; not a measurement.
{"formula": "CrCmS3", "space_group": "Pnma", "property": "magnetic ground state among collinear orders", "method": {"name": "r²SCAN", "program": "dft", "known_error": "On compounds of Ce, Yb and the actinides in our tests, it told rightly whether a magnet has a net moment or is an antiferromagnet in 29 of 41, and gave moments to 30 of 43 that have no magnetic order."}, "notes": ["The moments are spins alone, and a site's is that within a sphere whose radius is about 0.4 of its atom's shortest bond.", "A label such as S1 counts that element's sites, in the structure's order.", "The values with spin–orbit coupling rest on a further run, with no atom moved and the spins started along c. All the others leave it out.", "Nearly all the compounds of Cm from which the hull is built are copies of like elements' compounds, so a missing competing phase is likelier than usual."], "caution": "Some of these results are doubtful; see the notes after them.", "structure": {"cell": {"a": 7.694, "b": 3.743, "c": 13.008}, "sites": [["Cr", "4c", 0.1555, 0.25, 0.0514], ["Cm", "4c", 0.408, 0.25, 0.8285], ["S", "4c", 0.0164, 0.25, 0.889], ["S", "4c", 0.1614, 0.25, 0.494], ["S", "4c", 0.3074, 0.25, 0.2106]], "relaxed_in": "r²SCAN", "starting_structure": "a guess, made by putting other elements into another crystal's structure, with its cell estimated from like compounds, by learned potentials and a fit to DFT's volumes"}, "values": {"magnetic_order": "antiferromagnetic", "kind_of_order_is_decided_in_this_method": true, "net_moment_μB_per_formula_unit": 0.0, "site_moments_μB": {"Cr": [2.69, -2.69], "Cm": [6.75, -6.75], "S1": [0.05, -0.05]}, "with_spin_orbit": {"sizes_of_spin_moments_μB": {"Cr": 2.69, "Cm": 6.58}}, "without_it_on_the_same_k_points": {"sizes_of_spin_moments_μB": {"Cr": 2.69, "Cm": 6.75}}, "list_of_orders": [{"order": "the ground state's order (spins opposed in all of the Cr–Cr pairs at 3.42 Å, all of the Cm–Cr pairs at 3.51 Å, all at 5.13 Å, none at 5.17 Å, none at 5.24 Å and all of the Cm–Cm pairs at 5.77 Å)", "energy_meV_per_magnetic_atom": -6.3}, {"order": "spins opposed in none of the Cr–Cr pairs at 3.42 Å, all of the Cm–Cr pairs at 3.51 Å, all at 5.13 Å, all at 5.17 Å, none at 5.24 Å and all of the Cm–Cm pairs at 5.77 Å", "energy_meV_per_magnetic_atom": -5.5}, {"order": "spins opposed in half of the Cr–Cr pairs at 3.42 Å, all of the Cm–Cr pairs at 3.51 Å, all at 5.13 Å, half at 5.17 Å, half at 5.24 Å and half of the Cm–Cm pairs at 5.77 Å", "energy_meV_per_magnetic_atom": -4.5}, {"order": "Cm opposed to Cr (spins opposed in none of the Cr–Cr pairs at 3.42 Å, all of the Cm–Cr pairs at 3.51 Å, all at 5.13 Å, all at 5.17 Å, all at 5.24 Å and none of the Cm–Cm pairs at 5.77 Å)", "energy_meV_per_magnetic_atom": -2.7}, {"order": "parallel spins", "energy_meV_per_magnetic_atom": 0}]}, "ground_state": {"method": "r²SCAN", "program": "dft", "energy_above_hull_meV_per_atom": 0}, "notes_on_the_results": {"notes": ["By their coarse meshes of k-points, the list's energies can be several meV off.", "Spins are opposed in all of the Cr–Cr pairs at 3.32 Å and in all of the Cm–Cr pairs at 3.49 Å. The spins form (001) layers 1.3 to 2.0 Å apart, two up and two down. The pairs that S bridges at over 140° are Cm–S–Cr at 5.12 Å (145°), all opposed; Cm–S–Cr at 5.30 Å (170°), all parallel; and Cm–S–Cm at 5.74 Å (157°), all opposed.", "This is the lowest state found from 53 collinear starts. The list's distances and energies, per Cr or Cm atom, are from rougher runs with fewer k-points, on the structure relaxed from parallel spins. With the two compared states relaxed and with the full k-points, this state lies 15.0 meV per Cr or Cm atom below parallel spins. The list leaves out further states, from −4.3 up.", "Without a U, the gap in r²SCAN of a compound with moments on an open d shell can be several times too narrow."]}}